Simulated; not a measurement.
{"series": "The size of a vacancy of Al in crystals with a gap, at the charge -3", "what_changes": "the host", "about": "These values are gathered from the members' own records, and the series may have further members that aren't given here. A pair of members is compared in the methods that have both. The methods disagree on it if two put it in opposite orders, each by more than any stated margin, and it's otherwise too close to tell if one is within that margin. Signs are counted likewise. A percentage is null where the mean size is within the margin. Agreement between methods doesn't show that they're right.", "quantities": [{"quantity": "the relaxation volume with the Fermi level tied to the valence band's edge, in Å³", "methods_and_checks": ["Plane-wave PAW DFT, from supercells' stresses, with each method on its own lattice. Against measurements, and as a share of their mean size, HSE06 missed the volumes of 12 dopants in Si, Ge, GaAs and diamond by 20% on average, the pressure shifts of 16 levels in Si, Ge, GaAs and InP by 19%, and the traceless dipoles of 6 defects in Si and diamond by 26%, with every clear sign right. Most of those levels' shifts are largely the band's own. No other host was checked, and so no oxide or nitride."], "members": [{"member": "rhombohedral LaAlO3", "HSE06": 9.9, "DD-r²SCAN": 9.3, "r²SCAN": 9.3}, {"member": "wurtzite AlN", "HSE06": 7.1, "DD-r²SCAN": 7.0, "r²SCAN": 6.6}, {"member": "α-Al2O3", "HSE06": 6.6, "DD-r²SCAN": 6.3, "r²SCAN": 6.2, "HSEsol": 5.9}, {"member": "θ-Al2O3", "note": "The search had doubts of its own about this state, such as a rearranged host or a poor fit to a point charge.", "HSE06": -0.5, "DD-r²SCAN": -1.1, "r²SCAN": -0.7}], "agreement": {"margin": 0.7, "all methods": {"on_each_member's_sign": {"agree": 3, "disagree": 0, "too_close_to_tell": 1}, "on_each_pair's_order": {"agree": 5, "disagree": 0, "too_close_to_tell": 1}}, "DD-r²SCAN against HSE06": {"on_each_member's_sign": {"agree": 3, "disagree": 0, "too_close_to_tell": 1}, "on_each_pair's_order": {"agree": 5, "disagree": 0, "too_close_to_tell": 1}, "mean_difference": -0.4, "mean_absolute_difference_as_percent_of_the_mean_size": 6.6, "mean_absolute_difference_in_changes_between_members_as_percent_of_their_mean_size": 5.7}, "r²SCAN against HSE06": {"on_each_member's_sign": {"agree": 3, "disagree": 0, "too_close_to_tell": 1}, "on_each_pair's_order": {"agree": 5, "disagree": 0, "too_close_to_tell": 1}, "mean_difference": -0.425, "mean_absolute_difference_as_percent_of_the_mean_size": 7.1, "mean_absolute_difference_in_changes_between_members_as_percent_of_their_mean_size": 4.1}}}]}